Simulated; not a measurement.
{"material": "amorphous Ge₂₃Sb₂₂Se₃₅.₈Te₁₉.₂", "family": "chalcogenide glasses", "design": {"Ge": 23, "As": 0, "Sb": 22, "Si": 0, "Ga": 0, "chalcogens": {"Se": 65, "Te": 35}}, "nominal_atomic_percent": {"Ge": 23, "Sb": 22, "Se": 35.75, "Te": 19.25}, "method": "One small cell of this glass, which a learned potential quenched from the melt. r²SCAN-D3 in the DFT code relaxed the atoms without spin, in a cell whose volume the potential had set, and HSE06 was run on the result. A gap lies between a cell's highest filled and lowest empty levels at Γ. The gap without tail states leaves about four orbitals per hundred atoms out of each band. The formation energy is from the elements' crystals, with no correction. The quench is many orders of magnitude faster than any real melt's, and the glass has no hydrogen or pores, so a deposited film may be denser or lighter. This composition may crystallise or unmix when it is really melted. In tests r²SCAN-D3 lowered the potential's resting cells by 20 to 75 meV/atom, so the potential's structures are approximate.", "check_against_measurements": "None of these values has been checked against measurements.", "atoms_in_the_cell": {"Ge": 19, "Sb": 18, "Se": 30, "Te": 16}, "shows_crystalline_order": false, "formation_energy_ev_per_atom": -0.099, "r2scan_gap_ev": 0.809, "r2scan_gap_without_tail_states_ev": 1.24, "hse06_gap_ev": 1.099, "hse06_gap_without_tail_states_ev": 1.574, "relaxation": {"converged": true, "steps": 18, "energy_change_ev": -2.59, "largest_force_left_ev_per_angstrom": 0.051}, "structure_from_the_learned_potential": {"cubic_cell_side_angstrom": 13.719, "positions_angstrom": {"Ge": [[2.432, 11.592, 6.949], [13.656, 8.437, 12.283], [10.302, 9.09, 10.797], [2.388, 8.195, 12.106], [12.898, 3.305, 0.559], [1.104, 5.002, 13.394], [1.844, 2.888, 5.963], [2.783, 13.545, 10.033], [12.365, 10.049, 0.01], [7.879, 11.433, 2.476], [12.375, 13.124, 4.249], [0.528, 9.481, 3.169], [13.154, 11.351, 9.924], [10.865, 10.234, 2.134], [5.694, 12.779, 7.905], [6.787, 4.578, 9.037], [10.233, 4.897, 7.467], [5.034, 7.076, 9.818], [0.223, 3.047, 10.661]], "Sb": [[12.008, 12.252, 12.184], [0.066, 5.078, 8.842], [1.826, 1.427, 2.133], [7.384, 1.144, 6.91], [8.719, 8.076, 8.815], [6.422, 9.647, 5.758], [8.472, 3.309, 0.678], [10.305, 2.692, 4.18], [2.803, 7.121, 5.912], [2.743, 0.126, 13.423], [12.607, 5.925, 4.547], [7.748, 8.646, 13.623], [3.313, 5.53, 3.478], [5.389, 0.913, 0.483], [3.424, 11.297, 0.972], [12.151, 0.473, 7.577], [5.13, 0.625, 3.407], [7.229, 1.481, 10.944]], "Se": [[12.704, 8.904, 10.049], [13.041, 6.141, 12.18], [2.804, 13.11, 3.518], [0.362, 0.053, 5.804], [8.049, 2.176, 2.967], [11.912, 11.614, 7.938], [3.474, 0.138, 7.553], [6.691, 12.069, 4.448], [5.614, 5.135, 11.045], [0.572, 10.974, 1.264], [12.066, 2.696, 12.091], [2.963, 6.57, 0.022], [2.377, 4.497, 7.809], [9.731, 11.339, 11.39], [2.677, 7.379, 9.851], [10.045, 7.735, 12.767], [8.668, 9.119, 2.638], [0.234, 7.434, 6.214], [10.333, 0.213, 5.393], [10.674, 7.18, 7.128], [0.71, 4.117, 3.992], [9.958, 12.47, 1.962], [3.778, 10.095, 12.365], [1.833, 11.243, 9.429], [0.396, 0.852, 9.691], [2.204, 3.42, 11.893], [5.678, 2.56, 8.34], [12.295, 3.647, 7.188], [4.719, 10.467, 7.62], [8.729, 4.038, 5.844]], "Te": [[6.077, 6.582, 3.383], [9.14, 0.688, 9.011], [6.584, 6.144, 0.745], [2.933, 9.461, 4.214], [9.286, 4.586, 9.864], [12.808, 0.765, 1.872], [6.376, 11.912, 0.366], [6.489, 9.057, 10.724], [5.997, 6.52, 7.367], [12.144, 10.401, 4.543], [8.577, 10.472, 7.353], [9.1, 0.862, 13.026], [4.327, 3.276, 4.84], [13.386, 7.248, 2.147], [5.865, 12.749, 10.589], [10.82, 4.691, 1.556]]}}, "structure_relaxed_by_dft": {"cubic_cell_side_angstrom": 13.719, "positions_angstrom": {"Ge": [[2.388, 11.256, 7.322], [13.704, 8.446, 12.475], [10.327, 9.178, 10.64], [2.485, 8.051, 12.397], [12.712, 3.321, 0.406], [0.924, 4.858, 13.265], [1.913, 2.89, 5.927], [2.719, 0.135, 9.983], [12.501, 10.171, 0.197], [7.824, 11.534, 2.58], [12.43, 12.905, 4.079], [0.575, 9.431, 3.236], [13.303, 11.397, 10.111], [10.725, 9.691, 2.136], [5.516, 12.731, 8.054], [7.122, 4.34, 8.805], [10.33, 4.907, 7.267], [5.309, 6.972, 9.957], [0.099, 3.06, 10.444]], "Sb": [[12.076, 12.339, 12.309], [13.616, 5.196, 8.738], [1.782, 1.495, 1.842], [7.151, 1.002, 7.031], [8.907, 7.908, 8.535], [6.551, 9.633, 5.342], [8.29, 3.149, 0.801], [10.388, 2.457, 4.232], [2.79, 7.082, 6.379], [2.809, 13.649, 13.374], [12.74, 5.813, 4.616], [7.628, 8.834, 13.324], [3.339, 6.068, 3.639], [5.248, 1.112, 0.59], [3.572, 11.302, 1.228], [11.997, 0.313, 7.527], [4.984, 1.015, 3.59], [6.821, 1.585, 10.977]], "Se": [[12.874, 8.957, 10.186], [12.969, 6.194, 12.16], [2.664, 13.576, 3.658], [0.173, 0.125, 5.833], [8.272, 1.663, 2.972], [12.134, 11.451, 8.049], [3.312, 13.655, 7.447], [6.486, 12.164, 4.488], [6.085, 5.046, 11.049], [0.704, 11.067, 1.458], [11.926, 2.83, 11.91], [2.811, 6.202, 0.203], [2.333, 4.644, 7.732], [9.899, 11.496, 11.233], [2.943, 7.455, 10.095], [10.04, 7.957, 12.729], [7.792, 9.207, 2.912], [0.166, 7.398, 6.31], [10.325, 13.644, 5.256], [10.297, 7.103, 6.364], [0.962, 4.223, 3.974], [10.004, 12.131, 1.912], [4.069, 9.758, 12.879], [2.008, 11.348, 9.986], [0.28, 0.844, 9.551], [2.072, 3.444, 11.709], [5.406, 2.447, 8.269], [12.415, 3.722, 6.903], [4.788, 10.475, 7.646], [8.751, 3.7, 5.929]], "Te": [[6.341, 6.244, 3.27], [8.923, 1.133, 9.196], [6.571, 6.311, 0.502], [2.98, 9.377, 4.14], [10.161, 5.223, 9.781], [12.703, 1.029, 1.829], [6.382, 12.213, 0.423], [6.719, 9.123, 10.593], [5.922, 6.527, 7.429], [12.159, 10.199, 4.567], [8.688, 10.396, 6.951], [8.964, 0.984, 12.897], [4.38, 3.558, 4.809], [13.334, 7.283, 2.175], [5.781, 12.658, 10.697], [10.643, 4.692, 1.375]]}}, "run_times": ["a learned potential's quench at 0.5 K/ps in LAMMPS, 4 melts to a run, 4 runs (400 atoms): 6,429 to 6,613 s each on 4 vCPUs (AMD EPYC).", "a learned potential's quench of 6 small cells in LAMMPS (82 atoms): 292 s on 4 vCPUs (AMD EPYC).", "r²SCAN-D3 relaxation, 6 runs (80 to 83 atoms): 157 to 565 s each on 16 vCPUs (AMD EPYC).", "r²SCAN-D3 single point, 6 runs (80 to 83 atoms): 9 to 19 s each on 16 vCPUs (AMD EPYC).", "HSE06 single point, 6 runs (80 to 83 atoms): 44 to 93 s each on 16 vCPUs (AMD EPYC, Intel Xeon)."]}